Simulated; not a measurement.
{"formula": "RaLaCuS3", "space_group": "Cmcm", "property": "Bader charges", "method": {"name": "r²SCAN+rVV10, with Bader's analysis of the density", "program": "our DFT code", "known_error": "In our tests on over 100 crystals, our DFT code's and VASP's mean charges of an element differed by 0.01 e in the median, and by about 0.3 e at most, in perchlorates, where our DFT code's match a calculation with all the electrons."}, "notes": ["A Bader charge is not an oxidation state: in a salt it's usually smaller, and in an alloy it also counts how the atoms share the space.", "Our own script averages the atoms' charges, and gives any maximum of the density on a bond between two like atoms of a non-metal or metalloid to those atoms.", "The values leave out spin–orbit coupling.", "The remaining notes are on the crystal's structure and ground state.", "Nearly all the compounds of Ra from which the hull is built are copies of like elements' compounds, so a missing competing phase is likelier than usual.", "r²SCAN+rVV10 puts Cu's and Ag's filled d levels too high, so such a compound's gap is typically 0.6 to 1.1 eV too narrow, and can close."], "values": {"mean_charges_e": {"Ra": 1.52, "La": 1.87, "Cu": 0.4, "S": -1.27}, "mean_basin_volumes_Å3": {"Ra": 30.2, "La": 20.4, "Cu": 14.2, "S": 29.7}}, "structure": {"cell": {"a": 4.17, "b": 13.728, "c": 10.754}, "sites": [["Ra", "4c", 0, 0.2579, 0.25], ["La", "4a", 0, 0, 0], ["Cu", "4c", 0, 0.5354, 0.25], ["S", "4c", 0, 0.9382, 0.25], ["S", "8f", 0, 0.3662, 0.5727]], "relaxed_in": "r²SCAN+rVV10", "starting_structure": "a guess, made by putting other elements into another crystal's structure, with its cell estimated from like compounds, by learned potentials and a fit to DFT's volumes"}, "ground_state": {"method": "r²SCAN+rVV10", "program": "our DFT code", "energy_above_hull_meV_per_atom": 0, "magnetic_order": "none"}, "run_times": {"this_property": ["Our DFT code, r²SCAN+rVV10 single point with Bader charges (12 atoms, 144 k-points): 1.8 min on 4 vCPUs (Intel Xeon)."]}}